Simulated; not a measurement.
{"property": "how strain changes a point defect's energies", "host": "zinc-blende GaP", "formula": "GaP", "defect": "Ga on a site of P", "symbol": "Ga_P", "method": "Plane-wave PAW DFT, in a supercell of 256 sites with one k-point away from Γ, Gaussian smearing of 0.01 eV and no symmetry, at 0 K and without vibrations, dispersion or spin–orbit coupling. Each charge starts from its own lowest site, structure and spin, which a search of many sites, rebonded shapes and random moves had found in r²SCAN and HSE06, without strain. Other low shapes or spins were tried again here, and any that came lower was taken. HSE06 relaxed the atoms to 0.005 eV/Å without strain, and to 0.01 at each strain of the series. DD-r²SCAN and r²SCAN each moved the atoms again, without strain. Each method has its own lattice and elastic constants, and its cutoff's middle is 390 eV in HSE06, 450 eV in DD-r²SCAN and 450 eV in r²SCAN. DD-r²SCAN is a dielectric-dependent global hybrid on r²SCAN, whose 10.7% of exact exchange is the inverse of r²SCAN's optical permittivity. G₀W₀ gives only the slope of the host's gap, on r²SCAN's orbitals and lattice and among 6×6×6 k-points. Each relaxed cell was searched for lower electronic states, with an open shell's net spin held. A strained one starts from the unstrained structure and magnetic order, so another form may come lower under strain. Dipoles come from the stress less the perfect supercell's, averaged over the defect's own symmetry. Charged formation energies have Kumagai and Oba's correction, with r²SCAN's static permittivity and its slope in the strain. Their dipoles take the band edge's own slope, in place of the program's estimated offset.", "known_error": "Against measurements, and as a share of their mean size, HSE06 missed the volumes of 12 dopants in Si, Ge, GaAs and diamond by 20% on average, the pressure shifts of 16 levels in Si, Ge, GaAs and InP by 19%, and the traceless dipoles of 6 defects in Si and diamond by 26%, with every clear sign right. Most of those levels' shifts are largely the band's own. No other host was checked, and so no oxide or nitride.", "definitions": "Strain and stress are positive in tension. The conventional cell's a lies along x and its b in the plane of x and y, and tensors are listed as xx, yy, zz, yz, xz and xy. The elastic dipole is minus the formation energy's slope in the strain, with the atoms' chemical potentials fixed. The relaxation volume is that energy's slope in the pressure, where 1 Å³ is 6.24 meV/GPa. It's the crystal's change of volume at a fixed number of sites. An atom's listed neighbours are only its nearest, and may leave out bonds that are over about a tenth longer. A charged defect's values depend on where its electrons go, and have the Fermi level tied to the valence band's top unless they name the conduction band. Where a strain splits either edge, dipoles and slopes take its mean, while the series takes the highest valence state and the lowest conduction one. Under biaxial strain the crystal is a film on the named plane with a free face, and under uniaxial stress a bar along the named direction with free sides, both by linear elasticity. Slopes are for the printed orientation under each equivalent plane or direction. The series takes at each sign the one that lowers the energy most, as if the defect could turn. Each charge is oriented and turned by itself, so the difference of two charges' printed slopes needn't be a level's.", "notes": ["At the charge 0: Another spin lay close in the search, so the spin is uncertain.", "By the search it can also take the charge +1, at which it wasn't strained."], "host_crystal": {"space_group": "F-43m", "a_b_c_Å": {"HSE06": [5.465, 5.465, 5.465], "DD-r²SCAN": [5.444, 5.444, 5.444], "r²SCAN": [5.452, 5.452, 5.452]}, "volume_per_atom_Å3": {"HSE06": 20.4, "DD-r²SCAN": 20.17, "r²SCAN": 20.26}, "bulk_modulus_GPa": {"HSE06": 88, "DD-r²SCAN": 91, "r²SCAN": 88}, "elastic_constants_in_HSE06_GPa": {"C11": 142, "C12": 61, "C44": 72}, "band_gap_eV": {"HSE06": 2.27, "DD-r²SCAN": 2.35, "r²SCAN": 1.85}, "gap_under_pressure_meV_per_GPa": {"HSE06": -20.1, "DD-r²SCAN": -17.8, "r²SCAN": -19.1, "G₀W₀": -13.3}, "dipole_to_add_per_unit_charge_for_the_conduction_band_in_HSE06_eV": [-1.8, -1.8, -1.8, 0.0, 0.0, 0.0]}, "states": [{"charge": 0, "net_spin_μB": 2, "structure_in_HSE06": {"point_group_within_0.04_Å": "mm2", "in_words": "One Ga has 4 Ga at 2.41 to 2.56 Å, and lies on a site of P, which in the perfect crystal has 4 neighbours at a mean 2.37 Å. The largest moments, in μB, are 0.51 on Ga, 0.24 on Ga and 0.24 on Ga.", "nearest_atoms_Å": ["Ga 0.00 0.00 0.00", "Ga -1.45 -1.45 1.25", "Ga 1.45 1.45 1.26", "Ga 1.45 -1.45 -1.53", "Ga -1.45 1.45 -1.53"]}, "Bader_charges_and_volumes_in_HSE06": "Ga -0.07 e and 23.2 Å³; the perfect host's Ga +0.97 e and 14.6 Å³; the perfect host's P -0.97 e and 26.2 Å³", "elastic_dipole_eV": {"HSE06": [5.7, 5.7, 3.5, 0.0, 0.0, 3.1], "DD-r²SCAN": [5.4, 5.4, 3.1, 0.0, 0.0, 3.2], "r²SCAN": [5.1, 5.1, 2.8, 0.0, 0.0, 3.2]}, "relaxation_volume_Å3": {"HSE06": 9.0, "DD-r²SCAN": 8.2, "r²SCAN": 7.9}, "slopes_of_the_formation_energy": {"meV_per_%_of_biaxial_strain": {"(0 0 1)": {"HSE06": -84, "DD-r²SCAN": -81, "r²SCAN": -77}, "(0 1 0), (1 0 0)": {"HSE06": -43, "DD-r²SCAN": -39, "r²SCAN": -36}}, "meV_per_%_of_strain_under_uniaxial_stress": {"[1 1 0]": {"HSE06": -72, "DD-r²SCAN": -72, "r²SCAN": -70}, "[1 -1 0]": {"HSE06": -10, "DD-r²SCAN": -7, "r²SCAN": -6}, "[1 0 -1], [0 1 1], [0 1 -1], [1 0 1]": {"HSE06": -21, "DD-r²SCAN": -19, "r²SCAN": -18}}}}, {"charge": -1, "net_spin_μB": 1, "structure_in_HSE06": {"point_group_within_0.04_Å": "3m", "in_words": "One Ga has 3 Ga at 2.37 Å and 1 Ga at 2.54 Å, and lies on a site of P, which in the perfect crystal has 4 neighbours at a mean 2.37 Å. The largest moments, in μB, are 0.24 on Ga and 0.24 on Ga.", "nearest_atoms_Å": ["Ga 0.00 0.00 0.00", "Ga 1.30 1.49 1.31", "Ga 1.30 -1.31 -1.49", "Ga -1.49 -1.31 1.31", "Ga -1.47 1.47 -1.47"]}, "Bader_charges_and_volumes_in_HSE06": "Ga -0.07 e and 21.9 Å³", "elastic_dipole_eV": {"HSE06": [4.7, 4.7, 4.7, 2.1, -2.1, 2.1], "DD-r²SCAN": [4.4, 4.4, 4.4, 2.2, -2.2, 2.2], "r²SCAN": [4.1, 4.1, 4.1, 2.2, -2.2, 2.2]}, "relaxation_volume_Å3": {"HSE06": 8.5, "DD-r²SCAN": 7.8, "r²SCAN": 7.5}, "relaxation_volume_with_the_Fermi_level_at_the_conduction_band_Å3": {"HSE06": 11.8, "DD-r²SCAN": 10.7, "r²SCAN": 10.6}, "slopes_of_the_formation_energy": {"meV_per_%_of_biaxial_strain": {"(0 0 1), (0 1 0), (1 0 0)": {"HSE06": -53, "DD-r²SCAN": -51, "r²SCAN": -47}}, "meV_per_%_of_strain_under_uniaxial_stress": {"[1 1 0], [1 0 -1], [0 1 1]": {"HSE06": -48, "DD-r²SCAN": -47, "r²SCAN": -45}, "[1 -1 0], [0 1 -1], [1 0 1]": {"HSE06": -5, "DD-r²SCAN": -3, "r²SCAN": -1}}}}, {"charge": -2, "net_spin_μB": 0, "structure_in_HSE06": {"point_group_within_0.04_Å": "-43m", "in_words": "One Ga has 4 Ga at 2.35 Å, and lies on a site of P, which in the perfect crystal has 4 neighbours at a mean 2.37 Å.", "nearest_atoms_Å": ["Ga 0.00 0.00 0.00", "Ga -1.36 -1.36 1.36", "Ga -1.36 1.36 -1.36", "Ga 1.36 1.36 1.36", "Ga 1.36 -1.36 -1.36"]}, "Bader_charges_and_volumes_in_HSE06": "Ga -0.06 e and 20.7 Å³", "elastic_dipole_eV": {"HSE06": [5.1, 5.1, 5.1, 0.0, 0.0, 0.0], "DD-r²SCAN": [4.9, 4.9, 4.9, 0.0, 0.0, 0.0], "r²SCAN": [4.6, 4.6, 4.6, 0.0, 0.0, 0.0]}, "relaxation_volume_Å3": {"HSE06": 9.4, "DD-r²SCAN": 8.6, "r²SCAN": 8.3}, "relaxation_volume_with_the_Fermi_level_at_the_conduction_band_Å3": {"HSE06": 15.8, "DD-r²SCAN": 14.3, "r²SCAN": 14.4}, "slopes_of_the_formation_energy": {"meV_per_%_of_biaxial_strain": {"(0 0 1), (0 1 0), (1 0 0)": {"HSE06": -59, "DD-r²SCAN": -56, "r²SCAN": -52}}, "meV_per_%_of_strain_under_uniaxial_stress": {"[1 1 0], [1 -1 0], [1 0 -1], [0 1 1], [0 1 -1], [1 0 1]": {"HSE06": -29, "DD-r²SCAN": -27, "r²SCAN": -26}}}}], "levels": [{"transition": "(0/-1)", "above_the_valence_band_eV": {"HSE06": 0.84, "DD-r²SCAN": 0.85, "r²SCAN": 0.59}, "growth_of_its_distance_from_the_valence_band_meV_per_GPa": {"HSE06": -3, "DD-r²SCAN": -2, "r²SCAN": -2}, "growth_of_its_distance_from_the_conduction_band_meV_per_GPa": {"HSE06": -17, "DD-r²SCAN": -16, "r²SCAN": -17}}, {"transition": "(-1/-2)", "above_the_valence_band_eV": {"HSE06": 1.21, "DD-r²SCAN": 1.23, "r²SCAN": 0.95}, "growth_of_its_distance_from_the_valence_band_meV_per_GPa": {"HSE06": 5, "DD-r²SCAN": 5, "r²SCAN": 5}, "growth_of_its_distance_from_the_conduction_band_meV_per_GPa": {"HSE06": -25, "DD-r²SCAN": -23, "r²SCAN": -24}}], "agreement_of_the_methods": "Each of the defect's volumes and slopes has 3 methods. Of the 17 that aren't close to zero, they agree on every sign, and their range is a median 10% of the largest size. They agree on the order of the charges' volumes.", "series_in_HSE06": {"hydrostatic_pressure": {"volume_change_%": [-1.5, 0.0, 1.5], "pressure_GPa": [1.36, 0.0, -1.27], "band_gap_eV": [2.246, 2.271, 2.295], "charge_0": {"change_in_formation_energy_meV": [74, 0, -75], "mean_distance_from_Ga_to_its_4_nearest_Ga_Å": [2.466, 2.481, 2.497]}, "charge_-1": {"change_in_formation_energy_meV": [70, 0, -72], "mean_distance_from_Ga_to_its_4_nearest_Ga_Å": [2.402, 2.414, 2.427]}, "charge_-2": {"change_in_formation_energy_meV": [78, 0, -80], "mean_distance_from_Ga_to_its_4_nearest_Ga_Å": [2.339, 2.349, 2.36]}, "(0/-1)_above_the_valence_band_eV": [0.839, 0.842, 0.844], "(-1/-2)_above_the_valence_band_eV": [1.22, 1.213, 1.205]}, "biaxial_strain_on_(0 0 1)_unless_another_is_named": {"strain_%": [-2.0, -1.0, 0.0, 1.0, 2.0], "stress_GPa": [-3.21, -1.55, 0.0, 1.46, 2.82], "volume_change_per_unit_strain": 1.14, "band_gap_eV": [2.046, 2.16, 2.271, 2.114, 1.959], "rise_of_the_valence_top_beyond_its_mean_slope_meV": [81, 38, 0, 71, 139], "what_spin–orbit_coupling_would_add_to_that_rise_meV": [0, 0, 0, -18, -24], "charge_0": {"plane": ["(0 1 0)", "(0 1 0)", null, "(0 0 1)", "(0 0 1)"], "change_in_formation_energy_meV": [-25, 11, 0, -86, -176], "mean_distance_from_Ga_to_its_4_nearest_Ga_Å": [2.446, 2.459, 2.481, 2.493, 2.504]}, "charge_-1": {"change_in_formation_energy_meV": [-54, -14, 0, -146, -319], "mean_distance_from_Ga_to_its_4_nearest_Ga_Å": [2.389, 2.398, 2.414, 2.416, 2.42]}, "charge_-2": {"change_in_formation_energy_meV": [-52, -20, 0, -204, -405], "mean_distance_from_Ga_to_its_4_nearest_Ga_Å": [2.334, 2.341, 2.349, 2.357, 2.366]}, "(0/-1)_above_the_valence_band_eV": [0.812, 0.817, 0.842, 0.782, 0.699], "(-1/-2)_above_the_valence_band_eV": [1.215, 1.208, 1.213, 1.156, 1.127]}, "uniaxial_stress_along_[1 1 0]_unless_another_is_named": {"strain_%": [-1.0, 0.0, 1.0], "stress_GPa": [-1.5, 0.0, 1.44], "volume_change_per_unit_strain": 0.56, "band_gap_eV": [2.175, 2.271, 2.183], "rise_of_the_valence_top_beyond_its_mean_slope_meV": [60, 0, 34], "what_spin–orbit_coupling_would_add_to_that_rise_meV": [-17, 0, -6], "charge_0": {"direction": ["[1 -1 0]", null, "[1 1 0]"], "change_in_formation_energy_meV": [7, 0, -71], "mean_distance_from_Ga_to_its_4_nearest_Ga_Å": [2.476, 2.481, 2.486]}, "charge_-1": {"direction": ["[1 -1 0]", null, "[1 1 0]"], "change_in_formation_energy_meV": [-83, 0, -82], "mean_distance_from_Ga_to_its_4_nearest_Ga_Å": [2.403, 2.414, 2.419]}, "charge_-2": {"change_in_formation_energy_meV": [-92, 0, -98], "mean_distance_from_Ga_to_its_4_nearest_Ga_Å": [2.345, 2.349, 2.353]}, "(0/-1)_above_the_valence_band_eV": [0.753, 0.842, 0.831], "(-1/-2)_above_the_valence_band_eV": [1.203, 1.213, 1.196]}}, "run_times": ["r²SCAN relaxation and search for lower states of the perfect supercell, in the DFT code (256 atoms): 176 s on 32 vCPUs (AMD EPYC).", "r²SCAN relaxation, in the DFT code, 2 runs (256 atoms): 221 to 642 s each on 16 vCPUs (AMD EPYC 9755, Intel Xeon).", "HSE06 relaxation and search for lower states of the perfect supercell, in the DFT code (256 atoms): 56 s on one H200.", "HSE06 relaxation, in the DFT code, 2 runs (256 atoms): 20 to 65 s each on one H100.", "HSE06 relaxation and search for lower states, in the DFT code, 3 runs (256 atoms): 57 to 75 s each on one H100.", "HSE06 relaxations and searches for lower states under strain of the perfect supercell, in the DFT code, 4 runs (256 atoms): 96 to 179 s each on one H200.", "HSE06 relaxations and searches for lower states under strain of the perfect supercell, in the DFT code (256 atoms): 179 s on one H100.", "HSE06 relaxations and searches for lower states under strain, in the DFT code, 3 runs (256 atoms): 400 to 545 s each on one H100.", "DD-r²SCAN relaxation and search for lower states of the perfect supercell, in the DFT code (256 atoms): 72 s on one H100.", "DD-r²SCAN relaxation and search for lower states, in the DFT code, 3 runs (256 atoms): 77 to 100 s each on one H100.", "r²SCAN relaxation and search for lower states, in the DFT code, 3 runs (256 atoms): 233 to 497 s each on 32 vCPUs (AMD EPYC 9755)."]}